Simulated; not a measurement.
{"series": "The size of S on a site of C in crystals with a gap, at the charge 0", "what_changes": "the host", "about": "These values are gathered from the members' own records, and the series may have further members that aren't given here. A pair of members is compared in the methods that have both. The methods disagree on it if two put it in opposite orders, each by more than any stated margin, and it's otherwise too close to tell if one is within that margin. Signs are counted likewise. A percentage is null where the mean size is within the margin. Agreement between methods doesn't show that they're right.", "quantities": [{"quantity": "the relaxation volume, in Å³", "methods_and_checks": ["Plane-wave PAW DFT, from supercells' stresses, with each method on its own lattice. Against measurements, and as a share of their mean size, HSE06 missed the volumes of 12 dopants in Si, Ge, GaAs and diamond by 20% on average, the pressure shifts of 16 levels in Si, Ge, GaAs and InP by 19%, and the traceless dipoles of 6 defects in Si and diamond by 26%, with every clear sign right. Most of those levels' shifts are largely the band's own. No other host was checked, and so no oxide or nitride."], "members": [{"member": "4H-SiC", "HSE06": 11.1, "DD-r²SCAN": 11.2, "r²SCAN": 11.2}, {"member": "diamond", "HSE06": 8.2, "DD-r²SCAN": 8.4, "r²SCAN": 8.6}], "agreement": {"margin": 0.7, "all methods": {"on_each_member's_sign": {"agree": 2, "disagree": 0}, "on_each_pair's_order": {"agree": 1, "disagree": 0}}, "DD-r²SCAN against HSE06": {"on_each_member's_sign": {"agree": 2, "disagree": 0}, "on_each_pair's_order": {"agree": 1, "disagree": 0}, "mean_difference": 0.15, "mean_absolute_difference_as_percent_of_the_mean_size": 1.6, "mean_absolute_difference_in_changes_between_members_as_percent_of_their_mean_size": 3.4}, "r²SCAN against HSE06": {"on_each_member's_sign": {"agree": 2, "disagree": 0}, "on_each_pair's_order": {"agree": 1, "disagree": 0}, "mean_difference": 0.25, "mean_absolute_difference_as_percent_of_the_mean_size": 2.6, "mean_absolute_difference_in_changes_between_members_as_percent_of_their_mean_size": 10.3}}}]}